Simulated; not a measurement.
{"title": "Be (adatom) + Al (top layer) → Be (top layer) + Al (adatom), on AlAs(110)", "sort": "incorporation of an adatom", "process": "epitaxy on AlAs from the vapour, or its doping, pretreatment or contamination", "equation": "Be (adatom) + Al (top layer) → Be (top layer) + Al (adatom)", "surface": "AlAs(110): unreconstructed, and the face of cleavage rather than the usual one of growth. It is clean.", "series": [{"series": "incorporation of an adatom, as the dopant changes (its sublattice: cation sites; crystal: AlAs; face: (110); cover: none)", "what_changes": "the dopant", "here": "Be"}, {"series": "incorporation of an adatom, as the crystal changes (dopant: Be; its sublattice: cation sites; face: (110); cover: none)", "what_changes": "the crystal", "here": "AlAs"}], "method": {"slab": "The slab has 5 atomic layers, and was built at the bulk's r²SCAN+rVV10 lattice constants. Its lowest layer is held, as is the underside's ending of H. The top's reconstruction and cover were chosen, and weren't tested against others. For this record DFT relaxed all but the 24 held atoms of the slab's 73 (Al₃₀BeAs₃₀H₁₂), in a periodic cell of 12.02 by 11.33 Å at 90° (1.36 nm²) that is 22.5 Å high. Any DFT that went into making the slab beforehand, as for its lattice constants, was done in our DFT code, another plane-wave PAW code.", "dft": "Plane-wave PAW DFT in VASP 6.6.1, with a cutoff of 500 eV, a 2×2 mesh of k-points shifted from Γ by 0.5 and 0.5 of a step, Gaussian smearing of 0.02 eV and a dipole correction. The PAW datasets are VASP's Al, As_d, Be and H_GW, whose projectors are applied in real space on slabs. Structures were converged on r²SCAN+rVV10's own forces, to 0.03 eV/Å unless a doubt says otherwise, by our optimiser, in which a learned potential only chooses the next point. Each energy is then a single point from a fresh start, with its total moment held at a whole number. Where a closed shell on a slab had orbitals that polarise easily, or a narrow gap, a start with opposed moments was tried too, and a triplet if that won, if the gap was narrow or, in r²SCAN+rVV10, if one atom had filled and empty levels close together. A molecule with a small gap was tried at other total moments. Other methods began from r²SCAN+rVV10's moments, and on a slab kept an open shell's total. The lowest state is given, and that search can miss a lower one. The values in HSE06-D3(BJ), rev-vdW-DF2 and RPBE are such single points on r²SCAN+rVV10's structures, and not those methods' own minima or saddles. RPBE has no dispersion term, so can put a state that dispersion binds, as it does a large adsorbed molecule, far too high. Short launches in RPBE start each run, seed its spins, and print the charges of r²SCAN+rVV10's orbitals, which they then hold still. Their energies and forces, of which VASP can warn, aren't used.", "search": "Where a state's sites or forms were searched, that was done with the potential PET-MAD (PET-MAD-S 1.6, learned from r²SCAN without spin), with D3(BJ) added. DFT relaxed the lowest few, and its lowest is given, passing over any that were seen to have split or swapped atoms. A lower form may exist."}, "known_errors": ["This sort of energy hasn't been checked against measurements. These checks, and any counts of repeated searches, are from calculations in our DFT code, another code. On our DFT code's structures for 81 cases, VASP's barriers and energies differed from that code's by a mean 0.016 eV in r²SCAN+rVV10 (1.4% of their mean size), by 0.009 eV or less in HSE06-D3(BJ) and RPBE (under 1%), and by 0.031 eV in rev-vdW-DF2 (3%). In the 38 quickest of 64 cases that were repeated whole, r²SCAN+rVV10's values differed by a median 0.013 eV (1%). But three of those searches ended with another path or site, and had values up to fourfold, or 1.5 eV, apart.", "In our DFT code, a finer k-mesh moved barriers and reaction energies by under 0.01 eV on average (under 1%), and by 0.17 eV at most.", "Energies are electronic ones, extrapolated to no smearing, with no zero-point, thermal or entropy terms and no spin–orbit coupling. They hold for this slab and coverage, and the slab's size wasn't varied for this case."], "values": [{"quantity": "incorporation energy", "definition": "The change in energy as an adatom of Be and one Al atom of the top layer swap roles, which is negative where that is favoured. Each adatom is in the lowest place that was found near the site, other than those in which it enters the lattice, which can be lower. No path between the two was calculated.", "eV": {"r²SCAN+rVV10": -0.91, "HSE06-D3(BJ)": -0.95, "rev-vdW-DF2": -0.93, "RPBE": -0.94}, "agreement": "The slab's 3 methods with dispersion agree on the sign, and span 0.04 eV, or 4% of r²SCAN+rVV10's value. RPBE, without dispersion, has the same sign as r²SCAN+rVV10."}], "notes": ["HSE06-D3(BJ)'s exact exchange is on VASP's coarser grid (PRECFOCK = Fast). "], "states": {"about": "All of these are r²SCAN+rVV10's, unless a key names another method. An atom's number is its place in the cell, and a bonded neighbour is any atom within about 1.3 times the sum of the covalent radii, which at a saddle can be a mere contact. A slab's gap and edges are those of the whole thin slab at its k-points, surface states and underside included, so they aren't the material's own. Those points omit Γ, so they can overstate even the slab's gap, and serve only to compare states. The dipole is the whole cell's, and is positive where its positive end is on top. Bader's charges are from VASP's smooth valence density, in basins that critic2 found, and in tests lay up to 0.23 e from those of our DFT code (about 6% of Si's, and 10% of H's). ", "each": [{"state": "Be as an adatom", "formula": "Al₃₀BeAs₃₀H₁₂", "forms_relaxed_by_dft": 4, "bonded_neighbours_Å": {"Be73": "As10 2.25, Al7 2.34", "Al8": "As4 2.38, As5 2.41, As20 2.44"}, "bader_charges_e": {"Be73": 0.35, "Al8": 1.87}, "gap_eV": {"r²SCAN+rVV10": 1.37, "HSE06-D3(BJ)": 1.74}, "band_edges_from_the_vacuum_eV": {"r²SCAN+rVV10": {"highest_filled": -5.24, "lowest_empty": -3.87}, "HSE06-D3(BJ)": {"highest_filled": -5.44, "lowest_empty": -3.7}}, "dipole_e_Å": 0.12, "positions_Å": "As4 2.02 4.02 15.53; As5 6.05 4.02 15.51; Al7 0.13 5.65 15.38; Al8 4.01 5.13 14.87; As10 1.88 9.69 15.35; As20 3.99 7.01 13.31; Be73 0.87 7.78 15.98"}, {"state": "Be in the top layer, and the Al atom that it displaced as an adatom nearby", "formula": "Al₃₀BeAs₃₀H₁₂", "forms_relaxed_by_dft": 5, "bonded_neighbours_Å": {"Al73": "As5 2.60, As4 2.60, As14 2.94, Al2 2.63", "Be8": "As20 2.16, As5 2.22, As4 2.23"}, "bader_charges_e": {"Al73": 0.76, "Be8": 1.55}, "gap_eV": {"r²SCAN+rVV10": 1.58, "HSE06-D3(BJ)": 1.91}, "band_edges_from_the_vacuum_eV": {"r²SCAN+rVV10": {"highest_filled": -5.35, "lowest_empty": -3.77}, "HSE06-D3(BJ)": {"highest_filled": -5.51, "lowest_empty": -3.6}}, "dipole_e_Å": 0.19, "positions_Å": "Al2 4.00 -0.17 15.22; As4 2.23 4.15 15.29; As5 5.77 4.15 15.29; Be8 4.00 5.34 14.66; As14 4.00 1.31 13.19; As20 4.00 7.03 13.33; Al73 4.00 2.36 15.94"}]}, "run_times": ["relaxations with the learned potential PET-MAD and D3(BJ), 2 runs (73 atoms): 90 to 98 s each on 8 vCPUs (AMD EPYC).", "r²SCAN+rVV10 relaxation in VASP, with the learned potential PET-MAD choosing the steps, 9 runs (73 atoms): 337 to 3,027 s each on 32 vCPUs (AMD EPYC, Intel Xeon).", "r²SCAN+rVV10 single point in VASP, after a rough start in RPBE, 9 runs (73 atoms): 653 to 1,549 s each on 32 vCPUs (AMD EPYC, Intel Xeon).", "rev-vdW-DF2 single point in VASP, after a rough start in RPBE, 2 runs (73 atoms): 484 to 916 s each on 32 vCPUs (AMD EPYC).", "RPBE single point in VASP, after a rough start in RPBE, 2 runs (73 atoms): 390 to 504 s each on 32 vCPUs (AMD EPYC).", "HSE06-D3(BJ) single point in VASP, after a rough start in RPBE, 2 runs (73 atoms): 3,221 to 3,476 s each on 32 vCPUs (AMD EPYC, Intel Xeon)."]}